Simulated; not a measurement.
{"property": "ideal tensile strength", "host": "Ni3Sn4", "host_structure": "Ni3Sn4-type", "load": "tension along [0 0 1]", "series": ["Ideal strengths of Ni3Sn4-type Ni3Sn4", "The ideal strength of Ni3Sn4-type crystals in tension along [0 0 1]"], "definition": "The crystal is stretched along [0 0 1], which is z, with its atoms and the other five stresses relaxed. The x axis is along [0 1 0]. The ideal strength is the first peak of the true stress against the engineering strain, along a path that keeps the cell's periodicity and the symmetry that the load leaves. It is an upper bound for a crystal with no defects, and real ones usually fail far below it.", "method": "r²SCAN, PBEsol and RPBE each relaxed the crystal and followed its own path, in VASP 6.6.1 (a patched build), in a cell of 7 atoms with 768 k-points and Methfessel–Paxton smearing of 0.2 eV. All values are from plane waves to 600 eV and the PAW datasets Ni_sv_GW and Sn_d_GW. Stresses were corrected for the basis's Pulay stress. An optimiser of ours relaxed whatever the load's symmetry leaves free, until what was left should change the stress by about 1% or 0.02 GPa, though a point, even the peak, can be some 6% high where the crystal is about to give way. The highest point was then nudged, within that symmetry, and relaxed again more tightly. A fall of under 2% or 0.12 GPa isn't counted as a peak. The peak is the highest calculated point, so its strain can be off by half a step, and its stress can be about 2% low. The runs had no spin, and at the highest stress a start from parallel moments found no lower state. r²SCAN's path was tested near its highest stress, and further back if it was unstable there. The test took the phonons by finite displacements (Phonopy), at the 3 wavevectors of a supercell of 21 atoms with 128 k-points, and long waves in every direction from the elastic constants under that stress. It misses instabilities at other wavevectors, and any that has healed by that strain. Wavevectors are in the conventional cell's reciprocal vectors. There is no spin–orbit coupling, zero-point motion or temperature.", "known_errors": "On the cases calculated so far, the main method missed its check against published measurements, most of them taken from abstracts or at second hand: the limit in tension should be at least the strength of the best whiskers, nanowires and sheets, and was 2.4 times that at the median of 31 axes. But it was over 10% below in 5, mostly fcc metals along [1 1 0], whose measurements are themselves doubtful. Over all, the order was right in 84% of the pairs whose measurements differ by over 30%. In a sample of cases, a finer k-mesh with less smearing moved most peaks by under 1%, but several metals' by up to 7%. Where a curve pauses, the mesh can also decide whether that pause counts as the first peak, and so change the value severalfold. Single points in a second code, our DFT code, on the same structures gave most peak stresses within 2%, and all over 1 GPa within 6%. A metal's first slope is less certain than its peak. ", "peak_stress_GPa": {"r2SCAN": 7.54, "PBEsol": 7.37, "RPBE": 5.36}, "agreement": "The methods span 2.18 GPa, or 32% of their mean size.", "strain_at_the_peak_percent": {"r2SCAN": 10.0, "PBEsol": 10.0, "RPBE": 10.0}, "how_the_path_ends": {"r2SCAN, PBEsol and RPBE": "The stress passes through a smooth peak."}, "earlier_instability": "In r²SCAN no tested phonon or long wave is clearly unstable at a strain of 8.8%, where the stress is 97% of its highest.", "peak_stress_over_modulus_under_this_load_r2SCAN": 0.052, "unstrained_crystal": {"space_group": "C2/m (12)", "conventional_cell_to_which_the_indices_refer": {"r2SCAN": {"a_ang": 12.177, "b_ang": 4.063, "c_ang": 5.204, "beta": 105.11}, "PBEsol": {"a_ang": 12.111, "b_ang": 4.037, "c_ang": 5.188, "beta": 105.26}, "RPBE": {"a_ang": 12.414, "b_ang": 4.141, "c_ang": 5.32, "beta": 105.04}}, "modulus_under_this_load_from_the_elastic_constants_r2SCAN_GPa": 145, "the_same_from_a_parabola_through_the_path's_first_three_points_r2SCAN_GPa": 144, "structure_r2SCAN": {"cell_ang": [[-2.032, -5.878, -1.587], [2.032, -5.878, -1.587], [0.0, 0.0, 5.204]], "atoms_ang": ["Ni 0.000 0.000 0.000", "Ni 0.000 -2.531 1.067", "Ni 0.000 -9.225 0.963", "Sn 0.000 -5.025 2.216", "Sn 0.000 -6.731 -0.186", "Sn 0.000 -2.025 3.681", "Sn 0.000 -9.731 -1.651"]}}, "path_r2SCAN": {"columns": ["strain_percent", "stress_GPa", "energy_meV_per_atom", "volume_change_percent", "strain_along_x_percent", "strain_along_y_percent", "the_Ni–Sn_bond_that_stretches_most_ang"], "rows": ["0.0 | 0.01 | 0.0 | 0.0 | 0.0 | 0.0 | 2.662", "1.0 | 1.38 | 0.8 | 0.4 | -0.4 | -0.3 | 2.692", "2.5 | 3.14 | 4.6 | 0.9 | -0.9 | -0.6 | 2.74", "5.0 | 5.49 | 16.4 | 1.8 | -1.9 | -1.1 | 2.822", "7.5 | 6.93 | 33.1 | 2.7 | -3.1 | -1.5 | 2.932", "8.8 | 7.35 | 42.5 | 3.1 | -3.7 | -1.6 | 3.002", "10.0 | 7.54 | 52.3 | 3.4 | -4.3 | -1.8 | 3.072", "11.2 | 7.46 | 62.0 | 3.8 | -4.9 | -1.9 | 3.156", "12.5 | 0.87 | 69.0 | 5.2 | -3.8 | -2.9 | 3.475"]}, "tests_of_stability_r2SCAN": {"columns": ["strain_percent", "lowest_phonon", "stiffness_of_the_softest_long_wave_GPa"], "rows": ["8.8 | 1.74 THz at q = (1, 0.333, 0) | 8.9"]}, "path_PBEsol_strain_percent_and_stress_GPa": "0.0 0.0; 1.0 1.33; 2.5 3.04; 5.0 5.35; 7.5 6.78; 8.8 7.2; 10.0 7.37; 11.2 7.27; 12.5 6.44", "path_RPBE_strain_percent_and_stress_GPa": "0.0 0.02; 1.0 1.05; 2.5 2.39; 5.0 4.1; 7.5 5.08; 8.8 5.32; 10.0 5.36; 10.6 5.29; 11.2 4.9; 12.5 1.52", "at_the_highest_stress_r2SCAN": {"space_group": "C2/m (12)", "stresses_xx_yy_zz_yz_xz_xy_GPa_tension_positive": [0.0, 0.0, 7.54, 0.0, 0.0, 0.0], "bonds_in_the_cell_with_their_lengths_unstrained_and_here_ang": ["2 Ni–Sn: 2.66 to 3.07", "2 Ni–Sn: 2.64 to 2.78", "1 Sn–Sn: 2.95 to 3.10", "2 Ni–Ni: 2.64 to 2.70", "2 Ni–Ni: 2.75 to 2.80", "2 Ni–Sn: 2.53 to 2.55", "4 Ni–Sn: 2.61 to 2.63", "4 Ni–Sn: 2.66 to 2.65", "4 Ni–Sn: 2.67 to 2.62", "2 Ni–Sn: 2.75 to 2.68"], "structure": {"cell_ang": [[-1.945, -5.775, -1.776], [1.945, -5.775, -1.776], [0.0, 0.0, 5.724]], "atoms_ang": ["Ni 0.000 0.000 0.000", "Ni 0.000 -2.580 1.091", "Ni 0.000 -8.970 1.082", "Sn 0.000 -4.932 2.385", "Sn 0.000 -6.618 -0.213", "Sn 0.000 -1.962 4.100", "Sn 0.000 -9.588 -1.928"]}}, "run_times": ["r²SCAN relaxation of the crystal, in VASP (7 atoms): 3,149 s on 32 vCPUs (Intel Xeon).", "r²SCAN relaxations along the path, in VASP, 4 runs (7 atoms): 1,216 to 3,112 s each on 32 vCPUs (AMD EPYC).", "r²SCAN single point at the peak, and a trial of moments, in VASP (7 atoms): 2,589 s on 32 vCPUs (AMD EPYC).", "r²SCAN phonons and stiffness of the unstrained crystal, in VASP (21 atoms): 20,526 s on 32 vCPUs (Intel Xeon).", "r²SCAN phonons and stiffness of the strained crystal, in VASP (21 atoms): 28,730 s on 32 vCPUs (AMD EPYC).", "PBEsol relaxation of the crystal, in VASP (7 atoms): 519 s on 32 vCPUs (AMD EPYC).", "PBEsol relaxations along the path, in VASP, 2 runs (7 atoms): 1,119 to 1,473 s each on 32 vCPUs (AMD EPYC, Intel Xeon).", "RPBE relaxation of the crystal, in VASP (7 atoms): 741 s on 32 vCPUs (AMD EPYC).", "RPBE relaxations along the path, in VASP, 3 runs (7 atoms): 1,207 to 1,747 s each on 32 vCPUs (AMD EPYC)."]}